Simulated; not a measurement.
{"formula": "Y5Ni19", "space_group": "R-3m", "property": "Bader charges", "method": {"name": "r²SCAN, with Bader's analysis of the density", "program": "our DFT code", "known_error": "In our tests on over 100 crystals, our DFT code's and VASP's mean charges of an element differed by 0.01 e in the median, and by about 0.3 e at most, in perchlorates, where our DFT code's match a calculation with all the electrons."}, "notes": ["Sites are numbered by element in the order of the structure's list, and are given only where an element's atoms differ by 0.05 e or more.", "A Bader charge is not an oxidation state: in a salt it's usually smaller, and in an alloy it also counts how the atoms share the space.", "Our own script averages the atoms' charges, and gives any maximum of the density on a bond between two like atoms of a non-metal or metalloid to those atoms.", "Electrons between the atoms, as in an electride, count as an atom's unless the density has a maximum there."], "caution": "The crystal's structure or ground state is in some doubt; see the notes after the results.", "structure": {"cell": {"a": 4.884, "c": 47.657}, "sites": [["Y", "3a", 0, 0, 0], ["Y", "6c", 0, 0, 0.0783], ["Y", "6c", 0, 0, 0.1516], ["Ni", "3b", 0, 0, 0.5], ["Ni", "6c", 0, 0, 0.2508], ["Ni", "6c", 0, 0, 0.3333], ["Ni", "6c", 0, 0, 0.4157], ["Ni", "18h", 0.1663, 0.8337, 0.2101], ["Ni", "18h", 0.1666, 0.8334, 0.2924]], "relaxed_in": "r²SCAN", "starting_structure": "a guess, made by putting other elements into another crystal's structure, and relaxing or resizing it with learned potentials"}, "values": {"mean_charges_e": {"Y": 1.64, "Ni": -0.43}, "charges_of_unlike_sites_e": {"Y1": 1.73, "Y2": 1.71, "Y3": 1.53, "Ni1": -0.69, "Ni2": -0.36, "Ni3": -0.37, "Ni4": -0.35, "Ni5": -0.53, "Ni6": -0.37}, "mean_basin_volumes_Å3": {"Y": 14.2, "Ni": 13.5}}, "ground_state": {"method": "r²SCAN", "program": "our DFT code", "energy_above_hull_meV_per_atom": 0, "magnetic_order": "ferromagnetic", "kind_of_order_is_decided_in_this_method": false}, "notes_on_the_results": {"notes": ["The remaining notes are on the crystal's structure and ground state.", "The magnetic order is undecided, since the lowest states are too close to rank with confidence. DFT often gives a metal weak moments that the real one lacks, so this one's may not be real."]}, "run_times": {"this_property": ["Our DFT code, r²SCAN single point with Bader charges (24 atoms, 338 k-points, spin-polarised): 3.7 min on 16 vCPUs (Intel Xeon)."]}}